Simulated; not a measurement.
{"formula": "SrHAt", "space_group": "P4/nmm", "property": "Bader charges", "method": {"name": "r²SCAN+rVV10, with Bader's analysis of the density", "program": "our DFT code", "known_error": "In our tests on over 100 crystals, our DFT code's and VASP's mean charges of an element differed by 0.01 e in the median, and by about 0.3 e at most, in perchlorates, where our DFT code's match a calculation with all the electrons."}, "notes": ["A Bader charge is not an oxidation state: in a salt it's usually smaller, and in an alloy it also counts how the atoms share the space.", "Our own script averages the atoms' charges, and gives any maximum of the density on a bond between two like atoms of a non-metal or metalloid to those atoms.", "The values leave out spin–orbit coupling.", "The remaining notes are on the crystal's structure and ground state.", "Nearly all the compounds of At from which the hull is built are copies of like elements' compounds, so a missing competing phase is likelier than usual.", "Spin–orbit coupling, left out unless a result names it, is strong in At. In our r²SCAN tests it raised four astatides' formation energies by 0.2 eV per At atom, lowered KAtF₄'s by as much, and narrowed the astatides' gaps by up to 0.9 eV.", "The gap in r²SCAN+rVV10 is typically 20 to 30% too narrow, by our tests.", "With spin–orbit coupling a gap in r²SCAN+rVV10 is usually too narrow, so it needn't be nearer the real one than the gap without."], "values": {"mean_charges_e": {"Sr": 1.5, "H": -0.76, "At": -0.75}, "mean_basin_volumes_Å3": {"Sr": 19.7, "H": 12.3, "At": 51.3}}, "structure": {"origin_choice": 2, "cell": {"a": 4.338, "c": 8.863}, "sites": [["Sr", "2c", 0.25, 0.25, 0.1434], ["H", "2a", 0.75, 0.25, 0], ["At", "2c", 0.25, 0.25, 0.6717]], "relaxed_in": "r²SCAN+rVV10", "starting_structure": "a guess, made by putting other elements into another crystal's structure, with its cell estimated from like compounds, by learned potentials and a fit to DFT's volumes"}, "ground_state": {"method": "r²SCAN+rVV10", "program": "our DFT code", "energy_above_hull_meV_per_atom": 0, "magnetic_order": "none"}, "run_times": {"this_property": ["Our DFT code, r²SCAN+rVV10 single point with Bader charges (6 atoms, 216 k-points): 21 s on 4 vCPUs (Intel Xeon)."]}}